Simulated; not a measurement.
{"formula": "LaMgRhSn2", "space_group": "P4/nmm", "property": "plasma frequency and Fermi velocity", "method": {"name": "r²SCAN", "program": "The DFT code and BoltzTraP2 26.3.1", "known_error": "In our tests on 28 metals, its plasma frequencies missed the measured ones by 13% in the median and were mostly too high, most of all in the magnets Fe and FeSn, at 1.7 and 2.6 times the measured."}, "notes": ["BoltzTraP2 interpolated the bands from 544 irreducible k-points. The sums over the Fermi surface are at 300 K, without spin–orbit coupling. The plasma frequency is Drude's, unscreened. All electrons are taken to have one mean free path λ, which isn't calculated. Correlations that make electrons heavier are left out."], "structure": {"origin_choice": 2, "cell": {"a": 4.575, "c": 11.58}, "sites": [["La", "2c", 0.25, 0.25, 0.275], ["Mg", "2a", 0.75, 0.25, 0], ["Rh", "2c", 0.25, 0.25, 0.6164], ["Sn", "2b", 0.75, 0.25, 0.5], ["Sn", "2c", 0.25, 0.25, 0.8407]], "relaxed_in": "r²SCAN", "starting_structure": "a guess, made by putting other elements into another crystal's structure, and relaxing or resizing it with learned potentials"}, "values": {"plasma_frequency_eV": 4.04, "rms_fermi_velocity_1e5_m_per_s": 6.07, "resistivity_times_mean_free_path_1e-16_ohm_m2": 19.0, "lowest_plasma_frequency_eV": 2.27, "highest_plasma_frequency_eV": 4.68, "resistivity_times_mean_free_path_along_best_axis_1e-16_ohm_m2": 14.5, "resistivity_times_mean_free_path_along_worst_axis_1e-16_ohm_m2": 50.9}, "ground_state": {"method": "r²SCAN", "program": "dft", "energy_above_hull_meV_per_atom": 0, "magnetic_order": "none"}, "notes_on_the_results": {"notes": ["The plasma frequency is 4.68 eV in the ab plane and 2.27 along c, with a root mean square of 4.04. On their own k-mesh, these sums have 0.41 states per eV and atom at the Fermi level.", "The resistivity times λ is 14.5 × 10⁻¹⁶ Ω m² in the ab plane and 50.9 along c, with a harmonic mean of 19.0."]}, "run_times": {"this_property": ["r²SCAN single point with band energies (10 atoms, 196 k-points, bands at 40 k-points): 19 s on 4 vCPUs (AMD EPYC).", "r²SCAN single point with band energies, 6 runs (10 atoms, 196 k-points): from 12 s (bands at 92 k-points) to 26 s (bands at 320 k-points) on 16 vCPUs (AMD EPYC), summing to 1.9 min.", "BoltzTraP2, band interpolation and Boltzmann transport, 4 runs (10 atoms, 7 bands): from 4 s (40 irreducible k-points) to 9 s (544 irreducible k-points) on 4 vCPUs (AMD EPYC), summing to 22 s.", "Together these used 33 vCPU-minutes."]}}